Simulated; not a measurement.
{"material": "Pnma TcP₃(100) on P-6m2 InSe(0001)", "family": "junctions of semiconductors and insulators", "design": {"substrate": "InSe P-6m2", "film": "TcP3", "fit": 1}, "method": "One abrupt interface between two stoichiometric slabs in vacuum, at 0 K, with the film strained to the substrate. Indices are on the axes of each space group's standard setting. Each crystal was relaxed beforehand in r²SCAN+rVV10 in VASP. The learned potential PET-MAD ranked its faces and endings, and with D3 chose the arrangement, and but for magnetic metals and some other magnets set the film's thinning and inner displacements and each slab's far face, which DFT holds as they are. r²SCAN+rVV10 in our DFT code (PAW, 480 eV, dipole correction) relaxed up to 6 Å on each side of the interface, and the same atoms of each slab alone, for up to three pairs of endings. The values are those of the pair with the highest work of separation less the cost of its two cuts, which is the potential's less what the bare slabs gain in DFT. Band edges are those of the unstrained bulk crystals in HSE06, plus any spin–orbit shift from r²SCAN in VASP, lined up by the atoms' potentials in each slab's middle, and followed to the interface along any field there.", "check_against_measurements": {"summary": "The valence offsets were compared with published measurements on 103 pairs, whatever face was measured, and the conduction offsets on 40, many of them derived from measured gaps. They were 0.91 and 0.93 eV off (root mean square). Half of the valence offsets were within 0.38 eV, but 19 missed by over 1 eV, and the worst by 3.9 eV. Sorted afterwards, those with a face that is said to be made neutral by a partly filled plane, or with a warning of a field, did no better than predicting no change, and those with a gap of over 6 eV were about 1.2 eV off. The work and the dipole are unchecked. About a fifth of the library was added after this comparison: most of its magnets, ordered alloys and semimetals, every crystal of over 24 atoms, and those with Pr, Nd or a noble gas.", "properties": {"valence offset": {"bar": "missed, with a mean error in a change of 0.92 eV, against a bar of 0.35 and 1.76 for predicting no change", "least_change_taken_as_resolved": "0.95 eV"}, "conduction offset": {"bar": "missed, with a mean error in a change of 0.70 eV, against a bar of 0.35 and 1.42 for predicting no change", "least_change_taken_as_resolved": "0.95 eV"}}}, "warnings": ["Nothing tests how far the two crystals would react in time, or whether this interface could be grown. Other faces, endings or oxygen contents can give very different values."], "substrate": {"formula": "InSe", "space_group": "P-6m2", "lattice_lengths_A": [4.026, 4.026, 16.891], "face": "(0001)", "cells_in_the_ending": 1, "outer_planes_before_relaxing": "Se, In at 1.3 Å", "on_the_relaxed_bare_face": "each element's outermost atom lies at a depth of 0.0 Å for Se and 1.3 Å for In", "hse06_gap_eV": 1.1, "r2scan_rvv10_gap_without_spin_orbit_coupling_eV": 0.79, "spin_orbit_coupling_included": true, "bare_ionisation_energy_eV": 5.66, "bare_electron_affinity_eV": 4.56}, "film": {"formula": "TcP3", "space_group": "Pnma", "lattice_lengths_A": [15.343, 3.106, 5.129], "face": "(100)", "cells_in_the_ending": 1, "outer_planes_before_relaxing": "P, Tc at 0.9 Å, P at 1.4 Å, P at 3.0 Å", "on_the_relaxed_bare_face": "each element's outermost atom lies at a depth of 0.0 Å for P and 1.0 Å for Tc", "note": "The lattice lengths are the unstrained crystal's, and the bare levels the strained film's.", "hse06_gap_eV": 0.95, "r2scan_rvv10_gap_without_spin_orbit_coupling_eV": 0.52, "spin_orbit_coupling_included": true, "bare_ionisation_energy_eV": 5.6, "bare_electron_affinity_eV": 4.65}, "fit": "6 cells of TcP₃(100) on 7 of InSe(0001), with [03-1] along [5-4-10], in 98.3 Å² and 256 atoms; the film is strained by +3.8% and −1.0% in the plane and −0.6% along its normal", "values": {"valence_offset_eV": 0.16, "conduction_offset_eV": 0.01, "work_of_separation_J_per_m2": 0.27, "shortest_distance_across_A": 3.22, "interface_dipole_eV": 0.1, "alignment": "between types I and II, as the two conduction edges are nearly level"}, "standard_errors": {}, "definitions": {"valence_offset_eV": "The film's valence edge less the substrate's.", "conduction_offset_eV": "The film's conduction edge less the substrate's.", "work_of_separation_J_per_m2": "The energy to part the interface into two relaxed slabs, with the film still strained.", "shortest_distance_across_A": "The shortest distance between an atom of the substrate and one of the film.", "interface_dipole_eV": "How far joining raises the film's levels against the substrate's, from where a common vacuum level puts them."}, "search": ["the learned potential PET-MAD, with D3's dispersion, relaxed 32 placings, and has a work of separation of 0.30 J/m² for this one", "InSe ends, before relaxing and in one cell of its face, in Se, In at 1.3 Å", "TcP₃ ends, before relaxing and in one cell of its face, in P, Tc at 0.9 Å, P at 1.4 Å, P at 3.0 Å"], "other_endings": [], "bonding": "shortest distance across 3.22 Å (P–Se, the film's atom first); contacts within 1.17 times their covalent radii and 0.7 Å of both atoms' shortest: none", "structure": {"cell_A": [[-2.013, 10.46, 0.0], [-8.052, -6.973, 0.0], [0.0, 0.0, 69.12]], "symbols": "Se In In Se Se In In Se Se In In Se Se In In Se Se In In Se Se In In Se Se In In Se Se In In Se Se In In Se Se In In Se Se In In Se Se In In Se Se In In Se Se In In Se Se In In Se Se In In Se Se In In Se Se In In Se Se In In Se Se In In Se Se In In Se Se In In Se Se In In Se Se In In Se Se In In Se Se In In Se Se In In Se Se In In Se P Tc P P P P Tc P P Tc P P P P Tc P P Tc P P P P Tc P P Tc P P P P Tc P P Tc P P P P Tc P P Tc P P P P Tc P P Tc P P P P Tc P P Tc P P P P Tc P P Tc P P P P Tc P P Tc P P P P Tc P P Tc P P P P Tc P P Tc P P P P Tc P P Tc P P P P Tc P P Tc P P P P Tc P P Tc P P P P Tc P P Tc P P P P Tc P P Tc P P P P Tc P P Tc P P P P Tc P", "substrate_atoms": 112, "positions_from_the_learned_potential_A": [[-6.03, -3.48, 7.19], [-6.03, -1.16, 8.46], [-6.04, -1.16, 11.25], [-6.04, -3.49, 12.52], [-4.03, -2.32, 15.64], [-6.04, -3.49, 16.91], [-6.04, -3.49, 19.7], [-4.03, -2.32, 20.97], [-6.04, -3.49, 24.09], [-6.04, -1.16, 25.36], [-6.04, -1.16, 28.14], [-6.04, -3.49, 29.41], [-4.03, -2.32, 32.53], [-6.04, -3.48, 33.77], [-6.04, -3.44, 36.53], [-4.03, -2.34, 37.84], [-8.05, 0.01, 7.19], [-8.05, 2.33, 8.46], [-8.05, 2.32, 11.25], [-8.05, -0.0, 12.52], [-6.04, 1.16, 15.64], [-8.05, -0.0, 16.91], [-8.05, -0.0, 19.7], [-6.04, 1.16, 20.97], [-8.05, -0.0, 24.09], [-8.05, 2.32, 25.36], [-8.05, 2.32, 28.14], [-8.05, -0.0, 29.41], [-6.04, 1.16, 32.53], [-8.06, 0.0, 33.78], [-8.07, 0.01, 36.57], [-6.03, 1.17, 37.79], [-4.02, 0.01, 7.19], [-4.02, 2.33, 8.46], [-4.03, 2.32, 11.25], [-4.03, -0.0, 12.52], [-2.01, 1.16, 15.64], [-4.03, -0.0, 16.91], [-4.03, -0.0, 19.7], [-2.01, 1.16, 20.97], [-4.03, -0.0, 24.09], [-4.03, 2.32, 25.36], [-4.03, 2.32, 28.14], [-4.03, -0.0, 29.41], [-2.01, 1.16, 32.53], [-4.02, 0.0, 33.79], [-3.99, -0.01, 36.58], [-2.01, 1.14, 37.92], [-6.03, 3.49, 7.19], [-6.03, 5.82, 8.46], [-6.04, 5.81, 11.25], [-6.04, 3.49, 12.52], [-4.03, 4.65, 15.64], [-6.04, 3.49, 16.91], [-6.04, 3.49, 19.7], [-4.03, 4.65, 20.97], [-6.04, 3.49, 24.09], [-6.04, 5.81, 25.36], [-6.04, 5.81, 28.14], [-6.04, 3.49, 29.41], [-4.03, 4.65, 32.53], [-6.03, 3.49, 33.78], [-6.01, 3.5, 36.54], [-4.04, 4.62, 37.91], [-8.05, -6.97, 7.19], [-8.05, -4.64, 8.46], [-8.05, -4.65, 11.25], [0.0, 0.0, 12.52], [-8.05, 4.65, 15.64], [0.0, 0.0, 16.91], [0.0, 0.0, 19.7], [-8.05, 4.65, 20.97], [0.0, 0.0, 24.09], [-8.05, -4.65, 25.36], [-8.05, -4.65, 28.14], [0.0, 0.0, 29.41], [-8.05, 4.65, 32.53], [-0.01, -0.01, 33.81], [-2.03, 10.44, 36.62], [-8.04, 4.68, 37.76], [-2.01, 3.49, 7.19], [-2.01, 5.82, 8.46], [-2.01, 5.81, 11.25], [-2.01, 3.49, 12.52], [-8.05, -2.32, 15.64], [-2.01, 3.49, 16.91], [-2.01, 3.49, 19.7], [-8.05, -2.32, 20.97], [-2.01, 3.49, 24.09], [-2.01, 5.81, 25.36], [-2.01, 5.81, 28.14], [-2.01, 3.49, 29.41], [-8.05, -2.32, 32.53], [-2.01, 3.49, 33.83], [-1.99, 3.49, 36.67], [-8.0, -2.27, 37.89], [-4.02, 6.98, 7.19], [-2.01, -1.16, 8.46], [-2.01, -1.16, 11.25], [-4.03, 6.97, 12.52], [-2.01, 8.14, 15.64], [-4.03, 6.97, 16.91], [-4.03, 6.97, 19.7], [-2.01, 8.14, 20.97], [-4.03, 6.97, 24.09], [-2.01, -1.16, 25.36], [-2.01, -1.16, 28.14], [-4.03, 6.97, 29.41], [-2.01, 8.14, 32.53], [-4.02, 6.97, 33.82], [-3.99, 6.95, 36.65], [-1.97, 8.13, 37.95], [-3.45, 6.0, 61.93], [-5.67, 6.12, 61.09], [-2.0, 7.25, 60.79], [-4.89, 6.8, 59.13], [-2.71, 6.65, 58.76], [-5.63, 6.15, 57.15], [-1.9, 7.34, 56.66], [-4.27, 7.36, 55.82], [-5.27, 4.45, 54.46], [-4.92, 6.76, 53.62], [-2.61, 6.74, 53.13], [-5.73, 6.03, 51.51], [-1.87, 7.35, 51.14], [-4.99, 6.64, 49.52], [-2.67, 6.62, 49.03], [-2.32, 8.93, 48.2], [-3.33, 6.02, 46.83], [-5.69, 6.04, 45.99], [-1.97, 7.23, 45.52], [-4.89, 6.72, 43.9], [-2.7, 6.59, 43.52], [-5.59, 6.14, 41.88], [-1.94, 7.26, 41.54], [-4.18, 7.38, 40.69], [-1.44, 3.67, 61.93], [-3.65, 3.8, 61.09], [-8.04, -2.04, 60.79], [-2.87, 4.47, 59.13], [-8.74, -2.65, 58.76], [-3.61, 3.83, 57.15], [-7.94, -1.96, 56.66], [-2.26, 5.03, 55.82], [-3.26, 2.13, 54.46], [-2.91, 4.44, 53.62], [-8.65, -2.56, 53.13], [-3.72, 3.71, 51.51], [-7.91, -1.95, 51.14], [-2.98, 4.32, 49.52], [-8.71, -2.68, 49.03], [-8.36, -0.37, 48.2], [-1.32, 3.7, 46.83], [-3.68, 3.71, 45.99], [-8.0, -2.07, 45.52], [-2.88, 4.41, 43.89], [-8.74, -2.71, 43.52], [-3.58, 3.81, 41.88], [-7.99, -2.05, 41.55], [-2.15, 5.04, 40.69], [-7.48, -5.62, 61.93], [-1.64, 1.47, 61.09], [-6.03, -4.37, 60.79], [-0.86, 2.15, 59.13], [-6.73, -4.97, 58.76], [-1.6, 1.5, 57.15], [-5.93, -4.28, 56.66], [-8.29, -4.27, 55.82], [-1.25, -0.2, 54.46], [-0.9, 2.11, 53.62], [-6.64, -4.88, 53.13], [-1.71, 1.38, 51.51], [-5.89, -4.27, 51.14], [-0.96, 1.99, 49.52], [-6.7, -5.0, 49.03], [-6.35, -2.69, 48.2], [-7.36, -5.6, 46.83], [-1.67, 1.39, 45.99], [-5.99, -4.4, 45.53], [-0.87, 2.08, 43.9], [-6.74, -5.04, 43.55], [-1.55, 1.47, 41.88], [-5.97, -4.36, 41.59], [-8.17, -4.29, 40.68], [-3.45, -2.14, 61.93], [-5.67, -2.02, 61.09], [-2.0, -0.88, 60.79], [-4.89, -1.34, 59.13], [-2.71, -1.48, 58.76], [-5.63, -1.98, 57.15], [-1.9, -0.8, 56.66], [-4.27, -0.78, 55.82], [-5.27, -3.68, 54.46], [-4.92, -1.37, 53.62], [-2.61, -1.4, 53.13], [-5.73, -2.1, 51.51], [-1.87, -0.79, 51.14], [-4.99, -1.49, 49.52], [-2.67, -1.52, 49.03], [-2.32, 0.8, 48.2], [-3.33, -2.11, 46.83], [-5.69, -2.1, 45.99], [-1.97, -0.91, 45.53], [-4.9, -1.42, 43.89], [-2.71, -1.55, 43.54], [-5.59, -2.01, 41.86], [-1.94, -0.89, 41.58], [-4.14, -0.74, 40.72], [-7.48, 2.51, 61.93], [-9.69, 2.63, 61.09], [-6.03, 3.77, 60.79], [-8.91, 3.31, 59.13], [-6.73, 3.17, 58.76], [-9.65, 2.67, 57.15], [-5.93, 3.85, 56.66], [-8.29, 3.87, 55.82], [-9.3, 0.96, 54.46], [-8.95, 3.27, 53.62], [-6.64, 3.25, 53.13], [-9.76, 2.54, 51.51], [-5.89, 3.86, 51.14], [-9.02, 3.15, 49.52], [-6.7, 3.13, 49.03], [-6.35, 5.45, 48.2], [-7.36, 2.54, 46.83], [-9.72, 2.55, 45.99], [-5.99, 3.74, 45.53], [-8.93, 3.24, 43.91], [-6.75, 3.09, 43.55], [-9.64, 2.63, 41.9], [-5.97, 3.77, 41.59], [-8.19, 3.89, 40.76], [-5.47, 0.19, 61.93], [-7.68, 0.31, 61.09], [-4.02, 1.44, 60.79], [-6.9, 0.99, 59.13], [-4.72, 0.84, 58.76], [-7.64, 0.34, 57.15], [-3.92, 1.53, 56.66], [-6.28, 1.55, 55.82], [-7.29, -1.36, 54.46], [-6.94, 0.95, 53.62], [-4.62, 0.93, 53.13], [-7.74, 0.22, 51.51], [-3.88, 1.54, 51.14], [-7.0, 0.83, 49.52], [-4.68, 0.81, 49.03], [-4.34, 3.12, 48.2], [-5.34, 0.21, 46.83], [-7.71, 0.22, 45.99], [-3.98, 1.41, 45.53], [-6.92, 0.91, 43.9], [-4.73, 0.77, 43.55], [-7.63, 0.29, 41.87], [-3.95, 1.45, 41.6], [-6.14, 1.58, 40.81]], "relaxed_positions_A": [[-6.03, -3.48, 7.19], [-6.03, -1.16, 8.46], [-6.04, -1.16, 11.25], [-6.04, -3.49, 12.52], [-4.03, -2.32, 15.64], [-6.04, -3.49, 16.91], [-6.04, -3.49, 19.7], [-4.03, -2.32, 20.97], [-6.04, -3.49, 24.09], [-6.04, -1.16, 25.36], [-6.04, -1.16, 28.14], [-6.04, -3.49, 29.41], [-4.03, -2.32, 32.53], [-6.04, -3.48, 33.76], [-6.04, -3.44, 36.51], [-4.04, -2.35, 37.82], [-8.05, 0.01, 7.19], [-8.05, 2.33, 8.46], [-8.05, 2.32, 11.25], [-8.05, 0.0, 12.52], [-6.04, 1.16, 15.64], [-8.05, 0.0, 16.91], [-8.05, 0.0, 19.7], [-6.04, 1.16, 20.97], [-8.05, 0.0, 24.09], [-8.05, 2.32, 25.36], [-8.05, 2.32, 28.14], [-8.05, 0.0, 29.41], [-6.04, 1.16, 32.53], [-8.06, -0.0, 33.78], [-8.07, -0.0, 36.55], [-6.02, 1.15, 37.71], [-4.02, 0.01, 7.19], [-4.02, 2.33, 8.46], [-4.03, 2.32, 11.25], [-4.03, 0.0, 12.52], [-2.01, 1.16, 15.64], [-4.03, 0.0, 16.91], [-4.03, 0.0, 19.7], [-2.01, 1.16, 20.97], [-4.03, 0.0, 24.09], [-4.03, 2.32, 25.36], [-4.03, 2.32, 28.14], [-4.03, 0.0, 29.41], [-2.01, 1.16, 32.53], [-4.02, -0.0, 33.79], [-3.98, -0.03, 36.56], [-2.02, 1.14, 37.92], [-6.03, 3.49, 7.19], [-6.03, 5.82, 8.46], [-6.04, 5.81, 11.25], [-6.04, 3.49, 12.52], [-4.03, 4.65, 15.64], [-6.04, 3.49, 16.91], [-6.04, 3.49, 19.7], [-4.03, 4.65, 20.97], [-6.04, 3.49, 24.09], [-6.04, 5.81, 25.36], [-6.04, 5.81, 28.14], [-6.04, 3.49, 29.41], [-4.03, 4.65, 32.53], [-6.04, 3.49, 33.77], [-6.02, 3.51, 36.52], [-4.06, 4.62, 37.9], [-8.05, -6.97, 7.19], [-8.05, -4.64, 8.46], [-8.05, -4.65, 11.25], [0.0, 0.0, 12.52], [-8.05, 4.65, 15.64], [0.0, 0.0, 16.91], [0.0, 0.0, 19.7], [-8.05, 4.65, 20.97], [0.0, 0.0, 24.09], [-8.05, -4.65, 25.36], [-8.05, -4.65, 28.14], [0.0, 0.0, 29.41], [-8.05, 4.65, 32.53], [-0.01, -0.0, 33.81], [-2.02, 10.45, 36.61], [-8.03, 4.71, 37.75], [-2.01, 3.49, 7.19], [-2.01, 5.82, 8.46], [-2.01, 5.81, 11.25], [-2.01, 3.49, 12.52], [-8.05, -2.32, 15.64], [-2.01, 3.49, 16.91], [-2.01, 3.49, 19.7], [-8.05, -2.32, 20.97], [-2.01, 3.49, 24.09], [-2.01, 5.81, 25.36], [-2.01, 5.81, 28.14], [-2.01, 3.49, 29.41], [-8.05, -2.32, 32.53], [-2.01, 3.48, 33.83], [-2.01, 3.48, 36.66], [-8.01, -2.29, 37.87], [-4.02, 6.98, 7.19], [-2.01, -1.16, 8.46], [-2.01, -1.16, 11.25], [-4.03, 6.97, 12.52], [-2.01, 8.14, 15.64], [-4.03, 6.97, 16.91], [-4.03, 6.97, 19.7], [-2.01, 8.14, 20.97], [-4.03, 6.97, 24.09], [-2.01, -1.16, 25.36], [-2.01, -1.16, 28.14], [-4.03, 6.97, 29.41], [-2.01, 8.14, 32.53], [-4.02, 6.97, 33.82], [-4.01, 6.95, 36.63], [-1.98, 8.13, 37.91], [-3.49, 5.98, 62.16], [-5.7, 6.1, 61.32], [-2.04, 7.24, 61.02], [-4.93, 6.78, 59.35], [-2.75, 6.64, 58.99], [-5.67, 6.14, 57.38], [-1.94, 7.32, 56.89], [-4.31, 7.34, 56.05], [-5.31, 4.44, 54.69], [-4.96, 6.74, 53.85], [-2.65, 6.72, 53.36], [-5.77, 6.01, 51.74], [-1.91, 7.33, 51.37], [-5.03, 6.62, 49.75], [-2.71, 6.6, 49.26], [-2.36, 8.92, 48.42], [-3.37, 6.01, 47.06], [-5.73, 6.02, 46.22], [-2.0, 7.21, 45.74], [-4.91, 6.73, 44.12], [-2.72, 6.59, 43.74], [-5.59, 6.14, 42.09], [-1.94, 7.27, 41.78], [-4.17, 7.37, 40.81], [-1.48, 3.66, 62.16], [-3.69, 3.78, 61.32], [-8.08, -2.06, 61.02], [-2.91, 4.46, 59.35], [-8.78, -2.66, 58.99], [-3.65, 3.81, 57.38], [-7.98, -1.98, 56.89], [-2.3, 5.02, 56.05], [-3.3, 2.11, 54.69], [-2.95, 4.42, 53.85], [-8.69, -2.58, 53.36], [-3.76, 3.69, 51.74], [-7.95, -1.97, 51.37], [-3.02, 4.3, 49.75], [-8.75, -2.69, 49.26], [-8.4, -0.38, 48.42], [-1.36, 3.68, 47.06], [-3.72, 3.69, 46.22], [-8.04, -2.09, 45.74], [-2.89, 4.41, 44.12], [-8.76, -2.71, 43.74], [-3.58, 3.82, 42.1], [-7.97, -2.03, 41.77], [-2.15, 5.04, 40.81], [-7.52, -5.64, 62.16], [-1.68, 1.45, 61.32], [-6.07, -4.38, 61.02], [-0.9, 2.13, 59.35], [-6.77, -4.99, 58.99], [-1.64, 1.49, 57.38], [-5.97, -4.3, 56.89], [-8.33, -4.28, 56.05], [-1.29, -0.21, 54.69], [-0.94, 2.1, 53.85], [-6.68, -4.9, 53.36], [-1.75, 1.37, 51.74], [-5.93, -4.29, 51.37], [-1.0, 1.98, 49.75], [-6.74, -5.02, 49.26], [-6.39, -2.71, 48.42], [-7.39, -5.62, 47.06], [-1.71, 1.37, 46.22], [-6.02, -4.41, 45.74], [-0.89, 2.08, 44.12], [-6.75, -5.04, 43.74], [-1.57, 1.48, 42.1], [-5.96, -4.36, 41.78], [-8.18, -4.27, 40.82], [-3.49, -2.15, 62.16], [-5.7, -2.03, 61.32], [-2.04, -0.9, 61.02], [-4.93, -1.35, 59.35], [-2.75, -1.5, 58.99], [-5.67, -2.0, 57.38], [-1.94, -0.81, 56.89], [-4.31, -0.8, 56.05], [-5.31, -3.7, 54.69], [-4.96, -1.39, 53.85], [-2.65, -1.41, 53.36], [-5.77, -2.12, 51.74], [-1.91, -0.8, 51.37], [-5.03, -1.51, 49.75], [-2.71, -1.53, 49.26], [-2.36, 0.78, 48.42], [-3.37, -2.13, 47.06], [-5.73, -2.12, 46.22], [-2.0, -0.92, 45.74], [-4.92, -1.41, 44.12], [-2.73, -1.55, 43.74], [-5.6, -2.01, 42.1], [-1.94, -0.87, 41.78], [-4.18, -0.73, 40.84], [-7.52, 2.5, 62.16], [-9.73, 2.62, 61.32], [-6.07, 3.75, 61.02], [-8.95, 3.29, 59.35], [-6.77, 3.15, 58.99], [-9.69, 2.65, 57.38], [-5.97, 3.84, 56.89], [-8.33, 3.85, 56.05], [-9.34, 0.95, 54.69], [-8.99, 3.26, 53.85], [-6.68, 3.23, 53.36], [-9.8, 2.53, 51.74], [-5.93, 3.85, 51.37], [-9.06, 3.14, 49.75], [-6.74, 3.12, 49.26], [-6.39, 5.43, 48.42], [-7.39, 2.52, 47.06], [-9.76, 2.53, 46.22], [-6.03, 3.73, 45.75], [-8.94, 3.24, 44.14], [-6.75, 3.1, 43.76], [-9.63, 2.64, 42.14], [-5.95, 3.79, 41.81], [-8.2, 3.84, 40.86], [-5.51, 0.17, 62.16], [-7.72, 0.29, 61.32], [-4.06, 1.43, 61.02], [-6.94, 0.97, 59.35], [-4.76, 0.83, 58.99], [-7.68, 0.32, 57.38], [-3.96, 1.51, 56.89], [-6.32, 1.53, 56.05], [-7.33, -1.38, 54.69], [-6.98, 0.93, 53.85], [-4.66, 0.91, 53.36], [-7.78, 0.2, 51.74], [-3.92, 1.52, 51.37], [-7.04, 0.81, 49.75], [-4.72, 0.79, 49.26], [-4.38, 3.1, 48.42], [-5.38, 0.2, 47.06], [-7.75, 0.21, 46.22], [-4.01, 1.4, 45.75], [-6.93, 0.92, 44.14], [-4.74, 0.78, 43.75], [-7.62, 0.31, 42.14], [-3.95, 1.47, 41.8], [-6.2, 1.59, 40.9]], "largest_force_eV_per_A": 0.113}, "run_times": ["structure search with the learned potential PET-MAD and D3 (256 atoms): 485 s on 16 vCPUs (AMD EPYC).", "r²SCAN+rVV10 potentials and edges of a bulk crystal in our DFT code, 2 runs (8 to 16 atoms): 4 to 7 s each on 16 vCPUs (AMD EPYC).", "HSE06 band edges of a bulk crystal in our DFT code, 2 runs (8 to 16 atoms): 10 to 11 s each on 16 vCPUs (AMD EPYC).", "r²SCAN+rVV10 relaxation of a slab in our DFT code, 3 runs (112 to 256 atoms): 136 to 3,647 s each on 16 vCPUs (Intel Xeon).", "r²SCAN+rVV10 single point of a slab in our DFT code, 3 runs (112 to 256 atoms): 64 to 462 s each on 16 vCPUs (AMD EPYC, Intel Xeon)."]}